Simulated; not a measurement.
{"formula": "Mg2MnAl3", "space_group": "Cmcm", "property": "magnetic ground state among collinear orders", "method": {"name": "r²SCAN", "program": "dft", "known_error": "On metals of V to Ni other than oxides and halides in our tests, it told rightly whether a magnet has a net moment or is an antiferromagnet in 82 of 96, made strong magnets' net moments 14% too large on average, and gave moments to 13 of 22 that have no magnetic order. Its competing phases and elements may have used any of our builds. Put on one zero, their energies agreed within 0.13 meV per atom in nine of ten, but about one magnetic run in fifty ended in another state."}, "notes": ["The moments are spins alone, and a site's is that within a sphere whose radius is about 0.4 of its atom's shortest bond.", "A label such as Al2 counts that element's sites, in the structure's order.", "Plain r²SCAN's moments in the antiferromagnetic metals that we tested were about right where the measured ones are large, but 1 to 2 μB too high where those are about 2 μB or less. Plain r²SCAN also gives moments, small or large, to many metals that have no magnetic order."], "caution": "Some of these results are doubtful; see the notes after them.", "structure": {"cell": {"a": 5.369, "b": 8.912, "c": 8.622}, "sites": [["Mg", "8f", 0, 0.3305, 0.0639], ["Mn", "4c", 0, 0.8402, 0.25], ["Al", "4a", 0, 0, 0], ["Al", "8g", 0.242, 0.5913, 0.25]], "relaxed_in": "r²SCAN", "starting_structure": "a guess, made by putting other elements into another crystal's structure, and relaxing or resizing it with learned potentials"}, "values": {"magnetic_order": "antiferromagnetic", "kind_of_order_is_decided_in_this_method": true, "net_moment_μB_per_formula_unit": 0.0, "site_moments_μB": {"Mn": [3.1, -3.1], "Al2": [0.07, -0.07]}, "list_of_orders": [{"order": "the ground state's order (spins opposed in 1/3 of the Mn–Mn pairs at 5.19 Å, all at 5.33 Å and none at 5.37 Å)", "energy_meV_per_magnetic_atom": -82}, {"order": "spins opposed in 1/3 of the Mn–Mn pairs at 5.19 Å, half at 5.33 Å and all at 5.37 Å", "energy_meV_per_magnetic_atom": -37}, {"order": "spins opposed in half of the Mn–Mn pairs at 5.19 Å, half at 5.33 Å and all at 5.37 Å", "energy_meV_per_magnetic_atom": -17.1}, {"order": "spins opposed in 1/6 of the Mn–Mn pairs at 5.19 Å, half at 5.33 Å and none at 5.37 Å", "energy_meV_per_magnetic_atom": -7.4}, {"order": "parallel spins", "energy_meV_per_magnetic_atom": 0}, {"order": "spins opposed in all of the Mn–Mn pairs at 5.19 Å, none at 5.33 Å and none at 5.37 Å", "energy_meV_per_magnetic_atom": 77}]}, "ground_state": {"method": "r²SCAN", "program": "dft", "energy_above_hull_meV_per_atom": 0}, "notes_on_the_results": {"notes": ["By their coarse meshes of k-points, the list's energies can be several meV off.", "Spins are opposed in all of the Mn–Mn pairs at 5.17 Å and in none at 5.20 Å. The spins form alternating (001) layers, 4.3 Å apart.", "This is the lowest state found from nine collinear starts. The list's distances and energies, per Mn, are from rougher runs with fewer k-points, on the structure relaxed from parallel spins. With the two compared states relaxed and with the full k-points, this state lies 82 meV per Mn below parallel spins. The list leaves out further states, from +0.8 up."]}}